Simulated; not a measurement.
{"formula": "FrHS2O7", "space_group": "P-1", "property": "effective masses", "method": {"name": "r²SCAN without spin–orbit coupling or phonons, as the bare bands' conductivity masses, averaged over each edge's carriers at 300 K", "program": "The DFT code and BoltzTraP2 26.3.1"}, "notes": ["A carrier's mass is the harmonic mean over directions.", "The distance to the next band is the least at one k-point, among the states within 0.1 eV of the edge.", "Spin–orbit coupling on its heavy atoms can change the masses markedly.", "Values are capped at 50 mₑ. A heavier mass is only rough, and the interpolation's noise can make it far too light.", "The remaining notes are on the crystal's structure and ground state.", "Nearly all the compounds of Fr from which the hull is built are copies of like elements' compounds, so a missing competing phase is likelier than usual.", "The gap in r²SCAN is typically 20 to 30% too narrow, by our tests."], "caution": "Some of these results are doubtful; see the notes after them.", "structure": {"cell": {"a": 5.446, "b": 8.146, "c": 9.01, "alpha": 94.27, "beta": 104.17, "gamma": 105.6}, "sites": [["Fr", "2i", 0.2091, 0.3155, 0.145], ["H", "2i", 0.1913, 0.8939, 0.3396], ["S", "2i", 0.1388, 0.2961, 0.6227], ["S", "2i", 0.4799, 0.1379, 0.8241], ["O", "2i", 0.1077, 0.8621, 0.4267], ["O", "2i", 0.1444, 0.396, 0.7621], ["O", "2i", 0.1665, 0.3751, 0.4899], ["O", "2i", 0.2411, 0.0326, 0.8507], ["O", "2i", 0.3535, 0.9564, 0.2241], ["O", "2i", 0.3766, 0.7105, 0.0624], ["O", "2i", 0.3826, 0.2164, 0.6583]], "relaxed_in": "r²SCAN", "starting_structure": "a guess, made by putting other elements into another crystal's structure, with its cell estimated from like compounds, by learned potentials and a fit to DFT's volumes"}, "values": {"electron_mass_mₑ": 0.54, "electron_masses_by_direction_mₑ": {"at 16° from [1−11]": 0.48, "at 18° from [10−1]": 0.56, "at 15° from [111]": 0.59}, "electron_density_of_states_mass_mₑ": 0.53, "effective_density_of_conduction_states_at_300_K_per_cm3": 9.8e+18, "conduction_bottom_at": "Γ", "distance_to_the_next_conduction_band_eV": 1.22, "hole_mass_mₑ": 13, "hole_masses_by_direction_mₑ": {"along a": 4.4, "at 13° from the normal to the ac plane": "over 50", "at 4° from the normal to the ab plane": "over 50"}, "hole_density_of_states_mass_mₑ": 12, "effective_density_of_valence_states_at_300_K_per_cm3": 1.1e+21, "valence_top_at": "Γ", "distance_to_the_next_valence_band_eV": 0.01}, "ground_state": {"method": "r²SCAN", "program": "dft", "energy_above_hull_meV_per_atom": 0, "magnetic_order": "none"}, "notes_on_the_results": {"notes": ["Holes, whose edge lies at Γ: 4.37 mₑ along a, 190 at 13° from the normal to the ac plane and 560 at 4° from the normal to the ab plane, with a harmonic mean of 12.7. Their density-of-states mass, with all bands and valleys, is 12.5 mₑ. At the edge's own wavevector, the next band lies 0.09 eV lower. Among the states within 0.1 eV of the edge, that vertical distance falls to about 0.01 eV."], "on_the_method": {"known_error": "We have no test on bands as narrow as its holes', whose masses depend strongly on the functional, and whose real carriers often hop as small polarons, while in our tests the electrons' masses of 12 semiconductors were 8% off HSE06's."}}, "run_times": {"this_property": ["r²SCAN single point with band energies, 5 runs (22 atoms, 32 k-points): from 32 s (bands at 85 k-points) to 62 s (bands at 320 k-points) on 16 vCPUs (Intel Xeon), summing to 3.6 min.", "BoltzTraP2, band interpolation and Boltzmann transport (22 atoms, 3 bands, 504 irreducible k-points): 5 s on 4 vCPUs (AMD EPYC).", "Together these used 57 vCPU-minutes."]}}